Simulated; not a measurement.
{"series": "Selective deposition: RuCp₂ [bis(cyclopentadienyl)ruthenium] on a layer of aniline on each surface", "what_changes": "the surface", "about": "These values are gathered from the members' own records, and the series may have further members that aren't given here. A pair of members is compared in the methods that have both. The methods disagree on it if two put it in opposite orders, each by more than any stated margin, and it's otherwise too close to tell if one is within that margin. Signs are counted likewise. A percentage is null where the mean size is within the margin. Agreement between methods doesn't show that they're right.", "quantities": [{"quantity": "the whole precursor's adsorption energy on the full layer, in eV", "methods_and_checks": ["Plane-wave PAW DFT on slabs in the DFT code. Learned potentials proposed the structures, r²SCAN+rVV10 converged them, and any other method is a single point on those. Energies have no zero-point terms. Each member has the fastest of its searched reactions, by transition-state theory at 250 °C and 10 Pa, so the sort can change along the series. A product can fall back until its by-product leaves, or until a further step uses it up, which is assumed to take a second. An H atom that splits off an arriving molecule on a metal is assumed not to return. The layer is one packing in a small periodic cell, on an ideal slab, and a missing molecule repeats in every cell. A real layer has a range of gaps, and boundaries and dirt, and can spread aside to make room. A co-reactant can also change it, as by hydrolysing a silane's remaining ligands. So these numbers don't say whether a real film grows. No barrier in a layer has been checked against a measurement. Forty cases on layers were searched again, from another seed and with twice the effort. In r²SCAN+rVV10, 76 bound states moved by 0.06 eV on average (5% of the binding), and three were lower by 0.2 to 0.9 eV. 126 reactions' tops moved by 0.15 eV (13% of their mean distance from the gas's level): 12 were lower by 0.2 to 1.3 eV, and 14 higher by 0.2 to 1.0. So the fastest rate at 250 °C moved over a hundredfold on 17 of 75 faces. Both searches share their potentials and their rules for sites, and can miss the same path. These are calculated steps on ideal slabs, and no forecast of whether or where a film grows, even where the methods agree. A rule that we built on such steps called 22 of 50 published cases of selective deposition rightly (44%), where always saying “no selectivity” gets 25."], "members": [{"member": "bare Ru(0001)", "r²SCAN+rVV10": -0.93, "rev-vdW-DF2": -0.76, "optB88-vdW": -0.97}, {"member": "bare TiN(100)", "r²SCAN+rVV10": -0.56, "rev-vdW-DF2": -0.48, "optB88-vdW": -0.66}]}, {"quantity": "the energy of the fastest reaction's top on the full layer, from the reactants, in eV", "methods_and_checks": ["Plane-wave PAW DFT on slabs in the DFT code. Learned potentials proposed the structures, r²SCAN+rVV10 converged them, and any other method is a single point on those. Energies have no zero-point terms. Each member has the fastest of its searched reactions, by transition-state theory at 250 °C and 10 Pa, so the sort can change along the series. A product can fall back until its by-product leaves, or until a further step uses it up, which is assumed to take a second. An H atom that splits off an arriving molecule on a metal is assumed not to return. The layer is one packing in a small periodic cell, on an ideal slab, and a missing molecule repeats in every cell. A real layer has a range of gaps, and boundaries and dirt, and can spread aside to make room. A co-reactant can also change it, as by hydrolysing a silane's remaining ligands. So these numbers don't say whether a real film grows. No barrier in a layer has been checked against a measurement. Forty cases on layers were searched again, from another seed and with twice the effort. In r²SCAN+rVV10, 76 bound states moved by 0.06 eV on average (5% of the binding), and three were lower by 0.2 to 0.9 eV. 126 reactions' tops moved by 0.15 eV (13% of their mean distance from the gas's level): 12 were lower by 0.2 to 1.3 eV, and 14 higher by 0.2 to 1.0. So the fastest rate at 250 °C moved over a hundredfold on 17 of 75 faces. Both searches share their potentials and their rules for sites, and can miss the same path. These are calculated steps on ideal slabs, and no forecast of whether or where a film grows, even where the methods agree. A rule that we built on such steps called 22 of 50 published cases of selective deposition rightly (44%), where always saying “no selectivity” gets 25."], "members": [{"member": "bare Ru(0001)", "note": "RuCp₂ → C₁₀H₉Ru* + H*, by C–H scission.", "r²SCAN+rVV10": -0.51, "rev-vdW-DF2": -0.23, "optB88-vdW": -0.29}, {"member": "bare TiN(100)", "note": "RuCp₂ → C₁₀H₉Ru* + H*, by C–H scission, on the face's metal atoms. Its top is a constrained structure, and no saddle.", "r²SCAN+rVV10": 3.29, "rev-vdW-DF2": 3.42, "optB88-vdW": 3.16}]}, {"quantity": "the whole precursor's adsorption energy on the layer with one molecule missing, in eV", "methods_and_checks": ["Plane-wave PAW DFT on slabs in the DFT code. Learned potentials proposed the structures, r²SCAN+rVV10 converged them, and any other method is a single point on those. Energies have no zero-point terms. Each member has the fastest of its searched reactions, by transition-state theory at 250 °C and 10 Pa, so the sort can change along the series. A product can fall back until its by-product leaves, or until a further step uses it up, which is assumed to take a second. An H atom that splits off an arriving molecule on a metal is assumed not to return. The layer is one packing in a small periodic cell, on an ideal slab, and a missing molecule repeats in every cell. A real layer has a range of gaps, and boundaries and dirt, and can spread aside to make room. A co-reactant can also change it, as by hydrolysing a silane's remaining ligands. So these numbers don't say whether a real film grows. No barrier in a layer has been checked against a measurement. Forty cases on layers were searched again, from another seed and with twice the effort. In r²SCAN+rVV10, 76 bound states moved by 0.06 eV on average (5% of the binding), and three were lower by 0.2 to 0.9 eV. 126 reactions' tops moved by 0.15 eV (13% of their mean distance from the gas's level): 12 were lower by 0.2 to 1.3 eV, and 14 higher by 0.2 to 1.0. So the fastest rate at 250 °C moved over a hundredfold on 17 of 75 faces. Both searches share their potentials and their rules for sites, and can miss the same path. These are calculated steps on ideal slabs, and no forecast of whether or where a film grows, even where the methods agree. A rule that we built on such steps called 22 of 50 published cases of selective deposition rightly (44%), where always saying “no selectivity” gets 25."], "members": [{"member": "bare Ru(0001)", "r²SCAN+rVV10": -2.4, "rev-vdW-DF2": -2.05, "optB88-vdW": -1.96}, {"member": "bare TiN(100)", "r²SCAN+rVV10": -1.36, "rev-vdW-DF2": -1.14, "optB88-vdW": -1.5}]}, {"quantity": "the energy of the fastest reaction's top on the layer with one molecule missing, from the reactants, in eV", "methods_and_checks": ["Plane-wave PAW DFT on slabs in the DFT code. Learned potentials proposed the structures, r²SCAN+rVV10 converged them, and any other method is a single point on those. Energies have no zero-point terms. Each member has the fastest of its searched reactions, by transition-state theory at 250 °C and 10 Pa, so the sort can change along the series. A product can fall back until its by-product leaves, or until a further step uses it up, which is assumed to take a second. An H atom that splits off an arriving molecule on a metal is assumed not to return. The layer is one packing in a small periodic cell, on an ideal slab, and a missing molecule repeats in every cell. A real layer has a range of gaps, and boundaries and dirt, and can spread aside to make room. A co-reactant can also change it, as by hydrolysing a silane's remaining ligands. So these numbers don't say whether a real film grows. No barrier in a layer has been checked against a measurement. Forty cases on layers were searched again, from another seed and with twice the effort. In r²SCAN+rVV10, 76 bound states moved by 0.06 eV on average (5% of the binding), and three were lower by 0.2 to 0.9 eV. 126 reactions' tops moved by 0.15 eV (13% of their mean distance from the gas's level): 12 were lower by 0.2 to 1.3 eV, and 14 higher by 0.2 to 1.0. So the fastest rate at 250 °C moved over a hundredfold on 17 of 75 faces. Both searches share their potentials and their rules for sites, and can miss the same path. These are calculated steps on ideal slabs, and no forecast of whether or where a film grows, even where the methods agree. A rule that we built on such steps called 22 of 50 published cases of selective deposition rightly (44%), where always saying “no selectivity” gets 25."], "members": [{"member": "bare Ru(0001)", "note": "RuCp₂ → C₁₀H₉Ru* + H*, by C–H scission.", "r²SCAN+rVV10": -1.6, "rev-vdW-DF2": -1.25, "optB88-vdW": -1.14}, {"member": "bare TiN(100)", "note": "RuCp₂ → C₁₀H₉Ru* + H*, by C–H scission, with the H going to an inhibitor's N. ", "r²SCAN+rVV10": -0.09, "rev-vdW-DF2": 0.08, "optB88-vdW": -0.21}]}]}